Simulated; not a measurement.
{"formula": "ZrV4S8", "space_group": "P6_3/mmc", "property": "orbital make-up of the electronic states", "method": {"name": "r²SCAN, with Löwdin's projections of the states", "program": "our DFT code", "known_error": "In our tests on 61 crystals, our DFT code and VASP agreed within 0.05 eV on a centre and 1 point on a share nine times in ten, but another choice of orbitals often changes a share by 10 to 60% of itself, and typically moves a centre by 0.1 eV, or by 0.3 for an early metal's d and 0.7 for a metal's p."}, "notes": ["Our DFT code projects the states on free atoms' orbitals, made orthogonal by Löwdin's method, and our own script averages over energy, so counts and shares are approximate.", "A shell's centre is the mean energy of the middle 80% of its filled states, over all its element's atoms, and its marks are the means around their 10% and 90% points. Its count includes its share of the bonds, so a formally empty shell has one too.", "Energies are from the valence-band top, and states are counted down to −17 eV. A shell may have gaps between its marks, so its centre is a mean and needn't be a level. Weight in a distant band can pull a mark far out, and the centre too.", "The shares of the highest filled and the lowest empty state are means over any states that are degenerate with them. Those within 0.3 eV can differ, since a flatter band nearby can outweigh that state.", "The rest of the states lies in shells that aren't named, such as most elements' outer s, or in no orbital, as between the atoms. Most metals' empty p shells aren't projected on, so their neighbours' counts and shares take in part of that weight.", "The remaining notes are on the crystal's structure and ground state.", "A non-collinear magnetic order, of which none was calculated, may be lower.", "r²SCAN can choose the wrong magnetic order, or give one to a crystal that really has none."], "caution": "The crystal's structure or ground state is in some doubt; see the notes after the results.", "structure": {"cell": {"a": 6.509, "c": 12.609}, "sites": [["Zr", "2a", 0, 0, 0], ["V", "2b", 0, 0, 0.25], ["V", "6h", 0.4919, 0.9838, 0.25], ["S", "4f", "1/3", "2/3", 0.131], ["S", "12k", 0.1686, 0.3372, 0.6345]], "relaxed_in": "r²SCAN", "starting_structure": "a guess, made by putting other elements into a known structure and scaling its cell"}, "values": {"filled_shells": {"Zr 4d": {"electrons_per_atom": 2.6, "centre_eV": null, "lower_mark_eV": null, "upper_mark_eV": -1.2}, "V 3d": {"electrons_per_atom": 3.9, "centre_eV": -2.39, "lower_mark_eV": -6.6, "upper_mark_eV": -0.4}, "S 3p": {"electrons_per_atom": 4.5, "centre_eV": -3.99, "lower_mark_eV": -6.1, "upper_mark_eV": -2.1}}, "shares_within_0.3_eV_of_the_valence_band_top_percent": {"V 3d": 78, "S 3p": 13, "Zr 4d": 4, "the rest": 4}, "shares_within_0.3_eV_of_the_conduction_band_bottom_percent": {"Zr 4d": 47, "V 3d": 41, "S 3p": 6, "the rest": 5}, "shares_of_the_highest_filled_state_percent": {"V 3d": 72, "S 3p": 14, "Zr 4d": 9, "the rest": 4}, "shares_of_the_lowest_empty_state_percent": {"V 3d": 51, "Zr 4d": 39, "S 3p": 6, "the rest": 5}}, "ground_state": {"method": "r²SCAN", "program": "our DFT code", "energy_above_hull_meV_per_atom": 106, "magnetic_order": "antiferromagnetic"}, "notes_on_the_results": {"notes": ["Part of Zr 4d lies far down, among the s bands, which pull its lower mark down to −11.5 eV, and can pull its centre too, which comes out at −4.69 eV, so neither is given as a value.", "The remaining notes are on the crystal's structure and ground state.", "In its magnetic order, a distortion shifts atoms by up to 0.01 Å, which is averaged out in the structure that is given.", "Calculated moments can open a gap as narrow as this crystal's in one that is really a metal, as r²SCAN's do in TaSe₂, though a real gap may also be wider."]}, "run_times": {"this_property": ["Our DFT code, r²SCAN single point with density of states (52 atoms, 45 k-points, 225-point k-mesh for the density of states, spin-polarised): 16 min on 16 vCPUs (AMD EPYC)."]}}